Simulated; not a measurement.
{"formula": "Y2Pt4ZnSn3", "space_group": "P-4m2", "property": "plasma frequency and Fermi velocity", "method": {"name": "r²SCAN", "program": "The DFT code and BoltzTraP2 26.3.1", "known_error": "In our tests on 28 metals, its plasma frequencies missed the measured ones by 13% in the median and were mostly too high, most of all in the magnets Fe and FeSn, at 1.7 and 2.6 times the measured."}, "notes": ["BoltzTraP2 interpolated the bands from 654 irreducible k-points. The sums over the Fermi surface are at 300 K, without spin–orbit coupling. The plasma frequency is Drude's, unscreened. All electrons are taken to have one mean free path λ, which isn't calculated. Correlations that make electrons heavier are left out."], "structure": {"cell": {"a": 4.313, "c": 11.162}, "sites": [["Y", "2g", 0, 0.5, 0.2637], ["Pt", "1a", 0, 0, 0], ["Pt", "1b", 0.5, 0.5, 0], ["Pt", "2g", 0, 0.5, 0.635], ["Zn", "1c", 0.5, 0.5, 0.5], ["Sn", "1d", 0, 0, 0.5], ["Sn", "2g", 0, 0.5, 0.8634]], "relaxed_in": "r²SCAN", "starting_structure": "a guess, made by putting other elements into a known structure and scaling its cell"}, "values": {"plasma_frequency_eV": 4.35, "rms_fermi_velocity_1e5_m_per_s": 5.72, "resistivity_times_mean_free_path_1e-16_ohm_m2": 15.2, "lowest_plasma_frequency_eV": 2.99, "highest_plasma_frequency_eV": 4.89, "resistivity_times_mean_free_path_along_best_axis_1e-16_ohm_m2": 11.9, "resistivity_times_mean_free_path_along_worst_axis_1e-16_ohm_m2": 34.0}, "ground_state": {"method": "r²SCAN", "program": "dft", "energy_above_hull_meV_per_atom": 123, "magnetic_order": "none"}, "notes_on_the_results": {"notes": ["The plasma frequency is 4.89 eV in the ab plane and 2.99 along c, with a root mean square of 4.35. On their own k-mesh, these sums have 0.46 states per eV and atom at the Fermi level.", "The resistivity times λ is 11.9 × 10⁻¹⁶ Ω m² in the ab plane and 34.0 along c, with a harmonic mean of 15.2."]}, "run_times": {"this_property": ["r²SCAN single point with band energies (10 atoms, 256 k-points, bands at 50 k-points): 22 s on 4 vCPUs (AMD EPYC).", "r²SCAN single point with band energies, 6 runs (10 atoms, 256 k-points): from 14 s (bands at 105 k-points) to 33 s (bands at 654 k-points) on 16 vCPUs (AMD EPYC), summing to 2.4 min.", "BoltzTraP2, band interpolation and Boltzmann transport, 4 runs (10 atoms): from 4 s (7 bands, 50 irreducible k-points) to 7 s (8 bands, 654 irreducible k-points) on 4 vCPUs (AMD EPYC), summing to 20 s.", "Together these used 41 vCPU-minutes."]}}